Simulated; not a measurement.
{"material": "amorphous Si₉₅Ta₅ oxide", "family": "silicate, aluminate and oxynitride glasses", "design": {"Al": 0, "Mg": 0, "Sr": 0, "La": 0, "Y": 0, "Sc": 0, "Ta": 5, "Ti": 0, "nitrogen": 0}, "nominal_atomic_percent": {"Si": 31.41, "Ta": 1.65, "O": 66.94}, "method": "One small cell of this glass, which a learned potential quenched from the melt. r²SCAN in the DFT code relaxed the atoms without spin, in a cell whose volume the potential had set, and HSE06 was run on the result. A gap lies between a cell's highest filled and lowest empty levels at Γ, so tail and defect states count. The formation energy is from the elements' crystals and O₂ and N₂ molecules, with no correction. The quench is many orders of magnitude faster than any real melt's, and the glass has no hydrogen or pores, so a deposited film may be denser or lighter. This composition may crystallise or unmix when it is really melted.", "check_against_measurements": "None of these values has been checked against measurements.", "atoms_in_the_cell": {"O": 55, "Si": 25, "Ta": 2}, "shows_crystalline_order": false, "formation_energy_ev_per_atom": -2.951, "r2scan_gap_ev": 5.29, "hse06_gap_ev": 6.525, "relaxation": {"converged": true, "steps": 5, "energy_change_ev": -0.075, "largest_force_left_ev_per_angstrom": 0.041}, "structure_from_the_learned_potential": {"cubic_cell_side_angstrom": 10.801, "positions_angstrom": {"O": [[2.059, 7.455, 7.157], [5.128, 7.94, 9.74], [7.052, 1.437, 1.438], [7.438, 3.935, 7.924], [8.856, 0.119, 9.868], [6.203, 1.703, 3.893], [4.699, 1.501, 0.274], [1.39, 9.992, 6.735], [9.89, 0.124, 7.341], [8.254, 8.869, 3.175], [5.941, 10.001, 2.991], [3.368, 5.235, 6.535], [6.7, 3.091, 10.3], [9.48, 2.381, 8.633], [3.81, 3.557, 4.735], [10.355, 9.998, 4.343], [2.247, 10.257, 2.771], [8.55, 0.749, 3.545], [3.391, 6.084, 9.034], [9.687, 4.999, 1.377], [3.188, 10.203, 0.331], [3.15, 1.23, 9.108], [5.4, 3.495, 1.779], [0.367, 6.475, 10.456], [4.933, 1.045, 7.173], [10.033, 4.412, 4.093], [7.465, 0.968, 7.769], [2.834, 2.657, 7.013], [2.324, 4.078, 1.828], [4.237, 5.693, 3.136], [7.366, 9.387, 0.785], [3.548, 8.122, 2.071], [9.7, 10.37, 1.587], [3.343, 1.888, 2.838], [6.505, 10.519, 5.576], [8.222, 3.261, 2.799], [4.857, 3.27, 8.484], [9.369, 4.874, 9.436], [4.118, 0.109, 4.562], [0.031, 2.778, 2.123], [1.295, 4.083, 5.5], [1.231, 8.585, 0.946], [3.413, 9.411, 8.304], [5.939, 5.459, 9.408], [4.687, 7.435, 7.199], [10.274, 2.117, 5.565], [4.438, 6.093, 0.664], [0.67, 3.872, 10.617], [6.086, 7.487, 2.251], [9.792, 4.343, 6.813], [6.058, 9.615, 7.988], [1.688, 1.023, 4.78], [0.964, 8.778, 9.121], [1.975, 1.731, 0.553], [9.632, 8.524, 10.569]], "Si": [[1.27, 3.068, 1.081], [10.39, 5.082, 10.677], [2.564, 9.285, 1.528], [3.346, 6.52, 7.451], [7.532, 1.824, 2.94], [4.731, 6.375, 9.928], [3.235, 0.954, 10.691], [2.833, 0.634, 3.719], [8.943, 0.865, 8.423], [6.231, 3.931, 8.996], [4.838, 8.641, 8.307], [5.686, 0.179, 4.255], [2.806, 3.859, 5.958], [6.88, 8.896, 2.268], [3.954, 2.026, 7.97], [9.265, 10.157, 3.144], [6.259, 0.152, 7.116], [0.38, 8.085, 10.465], [5.954, 2.375, 0.722], [1.923, 8.942, 7.83], [9.705, 3.887, 2.589], [9.046, 3.88, 8.188], [8.855, 9.841, 0.274], [10.527, 3.721, 5.494], [4.575, 6.879, 2.078]], "Ta": [[3.882, 3.783, 2.861], [0.188, 0.312, 5.733]]}}, "structure_relaxed_by_dft": {"cubic_cell_side_angstrom": 10.801, "positions_angstrom": {"O": [[2.047, 7.43, 7.154], [5.15, 7.948, 9.734], [7.036, 1.438, 1.419], [7.433, 3.928, 7.924], [8.874, 0.124, 9.88], [6.198, 1.716, 3.881], [4.669, 1.529, 0.257], [1.372, 9.953, 6.73], [9.855, 0.139, 7.318], [8.278, 8.87, 3.186], [5.972, 10.025, 2.985], [3.381, 5.199, 6.601], [6.686, 3.111, 10.299], [9.467, 2.382, 8.63], [3.773, 3.583, 4.728], [10.351, 10.035, 4.358], [2.242, 10.254, 2.772], [8.523, 0.742, 3.528], [3.375, 6.128, 9.061], [9.694, 5.001, 1.385], [3.174, 10.21, 0.325], [3.114, 1.221, 9.096], [5.397, 3.482, 1.796], [0.371, 6.468, 10.46], [4.909, 1.018, 7.156], [10.019, 4.409, 4.106], [7.44, 0.963, 7.814], [2.81, 2.625, 6.995], [2.334, 4.07, 1.814], [4.237, 5.715, 3.114], [7.396, 9.396, 0.801], [3.588, 8.15, 2.043], [9.73, 10.364, 1.598], [3.347, 1.888, 2.835], [6.527, 10.541, 5.575], [8.226, 3.256, 2.782], [4.849, 3.243, 8.479], [9.364, 4.87, 9.443], [4.132, 0.101, 4.552], [0.039, 2.798, 2.143], [1.277, 4.118, 5.525], [1.24, 8.567, 0.955], [3.417, 9.374, 8.283], [5.92, 5.457, 9.367], [4.688, 7.403, 7.21], [10.313, 2.118, 5.56], [4.484, 6.103, 0.661], [0.666, 3.876, 10.62], [6.108, 7.504, 2.258], [9.778, 4.339, 6.822], [6.071, 9.589, 7.963], [1.708, 1.006, 4.782], [0.991, 8.766, 9.135], [1.943, 1.72, 0.549], [9.645, 8.524, 10.573]], "Si": [[1.257, 3.068, 1.084], [10.385, 5.083, 10.683], [2.568, 9.287, 1.522], [3.34, 6.509, 7.469], [7.512, 1.827, 2.919], [4.737, 6.391, 9.919], [3.211, 0.96, 10.686], [2.851, 0.628, 3.712], [8.935, 0.866, 8.432], [6.219, 3.929, 8.982], [4.852, 8.621, 8.29], [5.704, 0.189, 4.255], [2.787, 3.863, 5.967], [6.908, 8.905, 2.283], [3.94, 2.01, 7.96], [9.268, 10.164, 3.147], [6.256, 0.144, 7.117], [0.39, 8.078, 10.469], [5.935, 2.383, 0.713], [1.923, 8.913, 7.827], [9.702, 3.896, 2.6], [9.035, 3.883, 8.194], [8.881, 9.845, 0.284], [10.516, 3.732, 5.505], [4.602, 6.894, 2.068]], "Ta": [[3.872, 3.797, 2.862], [0.208, 0.319, 5.753]]}}, "run_times": ["a learned potential's quench at 7 K/ps in LAMMPS, 4 melts to a run, 4 runs (399 to 400 atoms): 4,268 to 5,563 s each on 4 vCPUs (AMD EPYC).", "a learned potential's quench of 6 small cells in LAMMPS (82 atoms): 304 s on 4 vCPUs (AMD EPYC).", "r²SCAN relaxation, 6 runs (82 atoms): 24 to 51 s each on 16 vCPUs (AMD EPYC, Intel Xeon).", "r²SCAN single point, 6 runs (82 atoms): 5 to 14 s each on 16 vCPUs (AMD EPYC, Intel Xeon).", "HSE06 single point, 6 runs (82 atoms): 16 to 26 s each on 16 vCPUs (AMD EPYC)."]}